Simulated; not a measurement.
{"series": "Ordered monolayers: R = biphenyl-4-yl; bare Cu(111); 4.55 molecules per nm²", "what_changes": "the head", "about": "These values are gathered from the members' own records, and the series may have further members that aren't given here. A pair of members is compared in the methods that have both. The methods disagree on it if two put it in opposite orders, each by more than any stated margin, and it's otherwise too close to tell if one is within that margin. Signs are counted likewise. A percentage is null where the mean size is within the margin. Agreement between methods doesn't show that they're right.", "quantities": [{"quantity": "the energy of the equation, per molecule, in eV", "methods_and_checks": ["Plane-wave PAW DFT in VASP 6.6.1, at 0 K with no vibrations. rev-vdW-DF2 relaxed the structures, and r²SCAN+rVV10, optB88-vdW and BEEF-vdW are single points on those. These calculations missed our marks against measured monolayers, as their changes of work function are off by 69 to 87%, mostly too negative, and their energies are unchecked. A second, harder search of 55 random layers found a packing over 0.1 eV lower for 3 of them, by up to 0.3 eV (16%). It moved their changes of work function, which depend strongly on the packing, by about 0.14 eV (12%) on average, and by up to 1.6 eV."], "members": [{"member": "R–COOH → RCOO* + ½ H₂", "rev-vdW-DF2": -1.27, "r²SCAN+rVV10": -1.51, "optB88-vdW": -1.66, "BEEF-vdW": -0.94}, {"member": "R–PO(OH)₂ → RPO₃H* + ½ H₂", "rev-vdW-DF2": -1.86, "r²SCAN+rVV10": -2.21, "optB88-vdW": -2.26, "BEEF-vdW": -1.25}, {"member": "R–SH → RS* + ½ H₂", "rev-vdW-DF2": -1.65, "r²SCAN+rVV10": -1.92, "optB88-vdW": -1.89, "BEEF-vdW": -1.11}], "agreement": {"margin": 0.1, "all methods": {"on_each_member's_sign": {"agree": 3, "disagree": 0}, "on_each_pair's_order": {"agree": 3, "disagree": 0}}, "r²SCAN+rVV10 against rev-vdW-DF2": {"on_each_member's_sign": {"agree": 3, "disagree": 0}, "on_each_pair's_order": {"agree": 3, "disagree": 0}, "mean_difference": -0.287, "mean_absolute_difference_as_percent_of_the_mean_size": 18.0, "mean_absolute_difference_in_changes_between_members_as_percent_of_their_mean_size": 18.6}, "optB88-vdW against rev-vdW-DF2": {"on_each_member's_sign": {"agree": 3, "disagree": 0}, "on_each_pair's_order": {"agree": 3, "disagree": 0}, "mean_difference": -0.343, "mean_absolute_difference_as_percent_of_the_mean_size": 21.5, "mean_absolute_difference_in_changes_between_members_as_percent_of_their_mean_size": 27.1}, "BEEF-vdW against rev-vdW-DF2": {"on_each_member's_sign": {"agree": 3, "disagree": 0}, "on_each_pair's_order": {"agree": 3, "disagree": 0}, "mean_difference": 0.493, "mean_absolute_difference_as_percent_of_the_mean_size": 31.0, "mean_absolute_difference_in_changes_between_members_as_percent_of_their_mean_size": 47.5}}}, {"quantity": "the change of work function, in eV", "methods_and_checks": ["Plane-wave PAW DFT in VASP 6.6.1, at 0 K with no vibrations. rev-vdW-DF2 relaxed the structures, and r²SCAN+rVV10, optB88-vdW and BEEF-vdW are single points on those. These calculations missed our marks against measured monolayers, as their changes of work function are off by 69 to 87%, mostly too negative, and their energies are unchecked. A second, harder search of 55 random layers found a packing over 0.1 eV lower for 3 of them, by up to 0.3 eV (16%). It moved their changes of work function, which depend strongly on the packing, by about 0.14 eV (12%) on average, and by up to 1.6 eV."], "members": [{"member": "R–COOH → RCOO* + ½ H₂", "rev-vdW-DF2": -1.4, "r²SCAN+rVV10": -1.47, "optB88-vdW": -1.31, "BEEF-vdW": -1.24}, {"member": "R–PO(OH)₂ → RPO₃H* + ½ H₂", "rev-vdW-DF2": -2.06, "r²SCAN+rVV10": -2.13, "optB88-vdW": -2.05, "BEEF-vdW": -1.9}, {"member": "R–SH → RS* + ½ H₂", "rev-vdW-DF2": -1.41, "r²SCAN+rVV10": -1.46, "optB88-vdW": -1.31, "BEEF-vdW": -1.22}], "agreement": {"margin": 0.3, "all methods": {"on_each_member's_sign": {"agree": 3, "disagree": 0}, "on_each_pair's_order": {"agree": 2, "disagree": 0, "too_close_to_tell": 1}}, "r²SCAN+rVV10 against rev-vdW-DF2": {"on_each_member's_sign": {"agree": 3, "disagree": 0}, "on_each_pair's_order": {"agree": 2, "disagree": 0, "too_close_to_tell": 1}, "mean_difference": -0.0633, "mean_absolute_difference_as_percent_of_the_mean_size": 3.9, "mean_absolute_difference_in_changes_between_members_as_percent_of_their_mean_size": 3.0}, "optB88-vdW against rev-vdW-DF2": {"on_each_member's_sign": {"agree": 3, "disagree": 0}, "on_each_pair's_order": {"agree": 2, "disagree": 0, "too_close_to_tell": 1}, "mean_difference": 0.0667, "mean_absolute_difference_as_percent_of_the_mean_size": 4.1, "mean_absolute_difference_in_changes_between_members_as_percent_of_their_mean_size": 13.6}, "BEEF-vdW against rev-vdW-DF2": {"on_each_member's_sign": {"agree": 3, "disagree": 0}, "on_each_pair's_order": {"agree": 2, "disagree": 0, "too_close_to_tell": 1}, "mean_difference": 0.17, "mean_absolute_difference_as_percent_of_the_mean_size": 10.5, "mean_absolute_difference_in_changes_between_members_as_percent_of_their_mean_size": 4.5}}}]}